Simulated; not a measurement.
{"material": "Pbcn W₂C(010) on P6₃/mmc LiNbO₂(0001)", "family": "metals on semiconductors and insulators", "design": {"substrate": "LiNbO2", "film": "W2C", "fit": 1}, "method": "One abrupt interface between two stoichiometric slabs in vacuum, at 0 K, with the film strained to the substrate. Indices are on the axes of each space group's standard setting. Each crystal was relaxed beforehand in r²SCAN+rVV10 in VASP. The learned potential PET-MAD ranked its faces and endings, and with D3 chose the arrangement, and but for magnetic metals and some other magnets set the film's thinning and inner displacements and each slab's far face, which DFT holds as they are. r²SCAN+rVV10 in our DFT code (PAW, 480 eV, dipole correction) relaxed up to 6 Å on each side of the interface, and the same atoms of each slab alone, for up to three pairs of endings. The values are those of the pair with the highest work of separation less the cost of its two cuts, which is the potential's less what the bare slabs gain in DFT. Band edges are those of the unstrained bulk crystals in HSE06, plus any spin–orbit shift from r²SCAN in VASP, lined up by the atoms' potentials in each slab's middle, and followed to the interface along any field there.", "check_against_measurements": {"summary": "The barriers were compared with published measurements on 249 pairs, whatever face was measured and with a pair's two barriers related by its measured gap, and were 0.45 eV off for electrons and 0.53 for holes (root mean square), with the largest misses on wide gaps. Their differences between two substrates under one metal beat predicting none, though for electrons only narrowly without the gaps of over 5 eV, but those between two metals on one substrate didn't: they were 0.44 eV off against 0.38, though 70% of those measured at 0.2 eV or more had the right sign. The works were compared with those of 62 pairs, mostly from liquid drops on ceramics or glass and then raised by 28% (the median by which the solid metals' calculated surface energies exceed their liquids' measured surface tensions), and were 0.76 J/m² too high on average, most of all on nitrides, SiC and diamond, and their differences were worse than predicting none (1.04 against 0.54 J/m²). The dipole is unchecked. Where two metals' barriers were calculated to differ by 0.65 eV or more, the measured difference was typically a third of that, so a ranking of metals is the calculation's, and may not hold in real contacts. The 25 electron barriers that were calculated at 0.6 eV or less, with 1.5 eV or more for holes, were 0.5 eV too low on average. About a fifth of the library was added after this comparison: most of its magnets, ordered alloys and semimetals, every crystal of over 24 atoms, and those with Pr, Nd or a noble gas. Eleven electron barriers with those metals, seven of them Cr's, were then 0.77 eV off, or 0.43 without Cr on BN, which was 2.2 eV too low. Three more were stopped unfinished.", "properties": {"electron barrier": {"bar": "missed, with an error in a change of substrate of 0.63 eV, against a bar of 0.40 and 1.31 for predicting no change", "least_change_taken_as_resolved": "0.65 eV"}, "hole barrier": {"bar": "missed, with an error in a change of substrate of 0.80 eV, against a bar of 0.40 and 1.71 for predicting no change", "least_change_taken_as_resolved": "0.8 eV"}}, "failed": {"a barrier's change between two metals on one substrate": "an error of 0.44 eV, against a bar of 0.40 and 0.38 for predicting no change", "work of separation": "an error in a change of 1.04 J/m², against a bar of 0.45 and 0.54 for predicting no change"}}, "known_limit": "Against measurements of liquid metals on crystals with a gap, this method's works of separation did worse than predicting no change. They are those of ideal, clean faces, and can be many times the measured ones, above all on diamond, SiC and nitrides.", "warnings": ["Nothing tests how far the two crystals would react in time, or whether this interface could be grown. Other faces, endings or oxygen contents can give very different values."], "caution": "Some of these results are doubtful; see the notes after them.", "substrate": {"formula": "LiNbO2", "space_group": "P6_3/mmc", "lattice_lengths_A": [2.896, 2.896, 10.366], "face": "(0001)", "cells_in_the_ending": 2, "outer_planes_before_relaxing": "Li, O₂ at 1.3 Å, Nb₂ at 2.6 Å", "on_the_relaxed_bare_face": "each element's outermost atom lies at a depth of 0.0 Å for Li, 0.9 Å for O and 2.2 Å for Nb", "hse06_gap_eV": 2.36, "r2scan_rvv10_gap_without_spin_orbit_coupling_eV": 1.85, "spin_orbit_coupling_included": true, "bare_ionisation_energy_eV": 1.8, "bare_electron_affinity_eV": -0.56}, "film": {"formula": "W2C", "space_group": "Pbcn", "lattice_lengths_A": [4.705, 6.063, 5.194], "face": "(010)", "cells_in_the_ending": 1, "outer_planes_before_relaxing": "W₂C, W₂C at 1.5 Å", "on_the_relaxed_bare_face": "each element's outermost atom lies at a depth of 0.0 Å for C and 0.4 Å for W", "note": "The lattice lengths are the unstrained crystal's, and the bare levels the strained film's.", "bare_work_function_eV": 4.42}, "fit": "3 cells of W₂C(010) on 10 of LiNbO₂(0001), with [001] along [01-10], in 72.6 Å² and 232 atoms; the film is strained by +2.6% and −3.4% in the plane and +0.2% along its normal", "values": {"electron_barrier_eV": 2.24, "hole_barrier_eV": 0.12, "work_of_separation_J_per_m2": 1.21, "shortest_distance_across_A": 2.08, "interface_dipole_eV": 2.75}, "standard_errors": {"work_of_separation_J_per_m2": 0.01, "electron_barrier_eV": 0.2, "hole_barrier_eV": 0.2, "interface_dipole_eV": 0.25, "shortest_distance_across_A": 0.01}, "definitions": {"electron_barrier_eV": "The substrate's conduction edge less the Fermi level.", "hole_barrier_eV": "The Fermi level less the substrate's valence edge.", "work_of_separation_J_per_m2": "The energy to part the interface into two relaxed slabs, with the film still strained.", "shortest_distance_across_A": "The shortest distance between an atom of the substrate and one of the film.", "interface_dipole_eV": "How far joining raises the film's levels against the substrate's, from where a common vacuum level puts them.", "standard_errors": "Rough allowances for tied endings, a field in a slab, charge in r²SCAN's bands or a semimetal's gap on the k-mesh. They aren't statistical, and leave out the method's own error."}, "search": ["the learned potential PET-MAD, with D3's dispersion, relaxed 32 placings of 2 pairs of endings, and has a work of separation of 1.70 J/m² for this one", "LiNbO₂(0001) is made neutral by a partly filled outer plane, and ends, before relaxing and in 2 cells of its face, in Li, O₂ at 1.3 Å, Nb₂ at 2.6 Å", "W₂C ends, before relaxing and in one cell of its face, in W₂C, W₂C at 1.5 Å"], "other_endings": ["in the same DFT with W₂C ending in W₂C, W₂C at 1.6 Å, which ranks 0.00 J/m² behind: electron barrier 2.24 eV, hole barrier 0.12 eV, dipole +3.04 eV and work of separation 1.19 J/m², with a bare work function of 4.72 eV for W₂C and C–Li nearest across (its joined cell's furthest atom, of Li, moved 1.93 Å; less sure, for charge in r²SCAN's own bands, states deep in a bare slab's gap and a rearranged joined cell)", "another pair of endings ties with the first, in this ranking or in the potential's alone, so its values could have come first"], "bonding": "shortest distance across 2.08 Å (C–Li, the film's atom first); contacts within 1.17 times their covalent radii and 0.7 Å of both atoms' shortest: C–Li 6.9 per nm² at 2.08–2.26 Å, W–Li 1.4 per nm² at 2.93 Å", "structure": {"cell_A": [[-4.344, -2.508, 0.0], [7.24, -12.541, 0.0], [0.0, 0.0, 46.08]], "symbols": "Li O O Nb Nb O O Li Li O O Nb Nb O O Li Li O O Nb Nb O O Li Li O O Nb Nb O O Li Li O O Nb Nb O O Li Li O O Nb Nb O O Li Li O O Nb Nb O O Li Li O O Nb Nb O O Li Li O O Nb Nb O O Li Li O O Nb Nb O O Li Li O O Nb Nb O O Li Li O O Nb Nb O O Li Li O O Nb Nb O O Li Li O O Nb Nb O O Li Li O O Nb Nb O O Li Li O O Nb Nb O O Li Li O O Nb Nb O O Li Li O O Nb Nb O O Li Li O O Nb Nb O O Li Li O O Nb Nb O O Li W W C C W W W W C C W W W W C C W W W W C C W W W W C C W W W W C C W W W W C C W W W W C C W W W W C C W W W W C C W W W W C C W W W W C C W W", "substrate_atoms": 160, "positions_from_the_learned_potential_A": [[1.49, -12.52, 6.68], [4.37, -9.18, 7.52], [2.88, -11.72, 7.59], [2.89, -8.37, 8.84], [1.46, -10.86, 8.9], [4.33, -9.2, 10.18], [2.91, -11.7, 10.21], [5.79, -10.04, 11.45], [2.91, -10.03, 11.45], [2.9, -8.36, 12.72], [1.45, -10.87, 12.72], [4.34, -9.2, 14.04], [2.9, -11.7, 14.04], [2.9, -8.36, 15.36], [1.45, -10.87, 15.36], [1.45, -12.54, 16.63], [2.9, -10.03, 16.63], [4.34, -9.2, 17.9], [2.9, -11.7, 17.9], [2.9, -8.36, 19.22], [1.45, -10.87, 19.22], [4.34, -9.2, 20.55], [2.9, -11.7, 20.55], [1.45, -12.54, 21.83], [2.9, -10.03, 21.83], [2.9, -8.37, 23.04], [1.45, -10.88, 23.06], [4.35, -9.19, 24.39], [2.89, -11.71, 24.41], [2.89, -8.36, 25.63], [1.45, -10.85, 25.67], [2.7, -9.93, 26.96], [0.04, -10.01, 6.68], [2.93, -6.67, 7.52], [1.43, -9.21, 7.59], [1.44, -5.86, 8.84], [0.01, -8.36, 8.9], [2.88, -6.7, 10.18], [1.46, -9.19, 10.21], [4.34, -7.53, 11.45], [1.46, -7.52, 11.45], [1.45, -5.85, 12.72], [0.0, -8.36, 12.72], [2.9, -6.69, 14.04], [1.45, -9.2, 14.04], [1.45, -5.85, 15.36], [0.0, -8.36, 15.36], [4.34, -7.52, 16.63], [1.45, -7.52, 16.63], [2.9, -6.69, 17.9], [1.45, -9.2, 17.9], [1.45, -5.85, 19.22], [0.0, -8.36, 19.22], [2.9, -6.69, 20.55], [1.45, -9.2, 20.55], [4.35, -7.53, 21.82], [1.44, -7.52, 21.82], [1.44, -5.84, 23.07], [-0.01, -8.36, 23.04], [2.89, -6.69, 24.36], [1.44, -9.2, 24.38], [1.47, -5.88, 25.67], [-0.01, -8.4, 25.65], [3.25, -6.93, 27.03], [-1.4, -7.5, 6.68], [1.48, -4.16, 7.52], [-0.02, -6.7, 7.59], [-0.01, -3.35, 8.84], [-1.44, -5.85, 8.9], [1.44, -4.19, 10.18], [0.02, -6.68, 10.21], [2.9, -5.02, 11.45], [0.01, -5.01, 11.45], [0.0, -3.34, 12.72], [-1.45, -5.85, 12.72], [1.45, -4.18, 14.04], [0.0, -6.69, 14.04], [0.0, -3.34, 15.36], [-1.45, -5.85, 15.36], [-1.45, -7.52, 16.63], [0.0, -5.02, 16.63], [1.45, -4.18, 17.9], [0.0, -6.69, 17.9], [0.0, -3.34, 19.22], [-1.45, -5.85, 19.22], [1.45, -4.18, 20.55], [0.0, -6.69, 20.55], [-1.45, -7.51, 21.83], [-0.0, -5.01, 21.85], [0.0, -3.34, 23.1], [-1.45, -5.85, 23.09], [1.46, -4.17, 24.43], [-0.0, -6.7, 24.41], [-0.01, -3.37, 25.67], [-1.41, -5.86, 25.7], [0.09, -5.17, 26.84], [-2.85, -4.99, 6.68], [0.03, -1.66, 7.52], [-1.47, -4.19, 7.59], [-1.46, -0.84, 8.84], [-2.88, -3.34, 8.9], [-0.01, -1.68, 10.18], [-1.43, -4.17, 10.21], [1.45, -2.51, 11.45], [-1.44, -2.5, 11.45], [-1.45, -0.84, 12.72], [-2.9, -3.34, 12.72], [0.0, -1.67, 14.04], [-1.45, -4.18, 14.04], [-1.45, -0.84, 15.36], [-2.9, -3.34, 15.36], [1.45, -2.51, 16.63], [-1.45, -2.51, 16.63], [0.0, -1.67, 17.9], [-1.45, -4.18, 17.9], [-1.45, -0.84, 19.22], [-2.9, -3.34, 19.22], [0.0, -1.67, 20.55], [-1.45, -4.18, 20.55], [1.45, -2.51, 21.86], [-1.44, -2.51, 21.85], [-1.44, -0.84, 23.06], [-2.9, -3.36, 23.08], [0.0, -1.67, 24.44], [-1.45, -4.17, 24.43], [5.77, -13.36, 25.64], [-2.89, -3.29, 25.68], [-2.3, -1.69, 27.07], [-4.3, -2.49, 6.68], [5.82, -11.69, 7.52], [-2.92, -1.68, 7.59], [4.33, -10.88, 8.84], [2.91, -13.37, 8.9], [5.78, -11.71, 10.18], [-2.88, -1.66, 10.21], [0.0, -0.01, 11.45], [4.36, -12.54, 11.45], [4.34, -10.87, 12.72], [2.9, -13.38, 12.72], [5.79, -11.7, 14.04], [4.34, -14.21, 14.04], [4.34, -10.87, 15.36], [2.9, -13.38, 15.36], [0.0, 0.0, 16.63], [4.34, -12.54, 16.63], [5.79, -11.7, 17.9], [4.34, -14.21, 17.9], [4.34, -10.87, 19.22], [2.9, -13.38, 19.22], [5.79, -11.7, 20.55], [4.34, -14.21, 20.55], [-0.0, -0.02, 21.83], [4.34, -12.54, 21.82], [4.34, -10.87, 23.06], [2.89, -13.37, 23.05], [5.78, -11.71, 24.38], [4.33, -14.21, 24.38], [4.33, -10.85, 25.68], [2.87, -13.38, 25.67], [5.72, -11.07, 27.06], [0.81, -2.77, 39.03], [-2.21, -1.5, 39.03], [-2.87, -3.39, 39.4], [-0.7, -2.14, 37.81], [0.09, -0.19, 37.79], [-1.49, -4.08, 37.79], [-1.99, -1.54, 36.22], [0.59, -2.74, 36.22], [3.16, -13.84, 36.21], [5.33, -12.59, 34.75], [-1.58, -3.99, 34.72], [-4.17, -2.8, 34.72], [0.63, -2.81, 33.2], [-2.04, -1.47, 33.2], [-2.87, -3.39, 33.18], [-0.71, -2.14, 31.72], [-4.22, -2.72, 31.72], [-1.53, -4.07, 31.72], [-2.01, -1.59, 30.13], [0.61, -2.7, 30.16], [3.16, -13.85, 30.13], [5.32, -12.6, 28.54], [-1.48, -3.85, 28.93], [0.07, -0.43, 28.91], [3.22, -6.95, 39.03], [0.21, -5.68, 39.03], [-0.46, -7.57, 39.4], [1.71, -6.32, 37.81], [2.5, -4.37, 37.79], [0.93, -8.27, 37.79], [0.42, -5.72, 36.22], [3.0, -6.92, 36.22], [-1.67, -5.48, 36.21], [0.5, -4.23, 34.75], [0.83, -8.17, 34.72], [-1.75, -6.98, 34.72], [3.05, -6.99, 33.19], [0.38, -5.65, 33.19], [-0.45, -7.58, 33.17], [1.72, -6.32, 31.7], [-1.8, -6.9, 31.72], [0.89, -8.25, 31.7], [0.41, -5.78, 30.13], [3.02, -6.85, 30.1], [-1.66, -5.5, 30.13], [0.5, -4.2, 28.6], [0.94, -8.03, 28.86], [2.48, -4.59, 28.88], [5.64, -11.13, 39.03], [2.62, -9.86, 39.03], [1.95, -11.75, 39.4], [4.12, -10.5, 37.81], [4.92, -8.55, 37.79], [3.34, -12.45, 37.79], [2.84, -9.9, 36.22], [5.41, -11.1, 36.22], [0.75, -9.66, 36.21], [2.92, -8.41, 34.75], [3.25, -12.35, 34.72], [0.66, -11.16, 34.72], [5.46, -11.17, 33.19], [2.79, -9.82, 33.18], [1.95, -11.75, 33.17], [4.13, -10.5, 31.7], [0.62, -11.07, 31.7], [3.29, -12.43, 31.71], [2.83, -9.94, 30.11], [5.43, -11.05, 30.12], [0.75, -9.64, 30.11], [2.94, -8.42, 28.54], [3.35, -12.24, 28.89], [4.93, -8.77, 28.88]], "relaxed_positions_A": [[1.49, -12.52, 6.68], [4.37, -9.18, 7.52], [2.88, -11.72, 7.59], [2.89, -8.37, 8.84], [1.46, -10.86, 8.9], [4.33, -9.2, 10.18], [2.91, -11.7, 10.21], [5.79, -10.04, 11.45], [2.91, -10.03, 11.45], [2.9, -8.36, 12.72], [1.45, -10.87, 12.72], [4.34, -9.2, 14.04], [2.9, -11.7, 14.04], [2.9, -8.36, 15.36], [1.45, -10.87, 15.36], [1.45, -12.54, 16.63], [2.9, -10.03, 16.63], [4.34, -9.2, 17.9], [2.9, -11.7, 17.9], [2.9, -8.36, 19.22], [1.45, -10.87, 19.22], [4.34, -9.2, 20.55], [2.9, -11.7, 20.55], [1.45, -12.54, 21.82], [2.9, -10.03, 21.83], [2.9, -8.37, 23.06], [1.46, -10.87, 23.08], [4.36, -9.19, 24.4], [2.9, -11.71, 24.42], [2.9, -8.36, 25.65], [1.46, -10.84, 25.68], [2.75, -9.93, 26.87], [0.04, -10.01, 6.68], [2.93, -6.67, 7.52], [1.43, -9.21, 7.59], [1.44, -5.86, 8.84], [0.01, -8.36, 8.9], [2.88, -6.7, 10.18], [1.46, -9.19, 10.21], [4.34, -7.53, 11.45], [1.46, -7.52, 11.45], [1.45, -5.85, 12.72], [0.0, -8.36, 12.72], [2.9, -6.69, 14.04], [1.45, -9.2, 14.04], [1.45, -5.85, 15.36], [0.0, -8.36, 15.36], [4.34, -7.52, 16.63], [1.45, -7.52, 16.63], [2.9, -6.69, 17.9], [1.45, -9.2, 17.9], [1.45, -5.85, 19.22], [0.0, -8.36, 19.22], [2.9, -6.69, 20.55], [1.45, -9.2, 20.55], [4.34, -7.53, 21.81], [1.44, -7.52, 21.82], [1.44, -5.83, 23.09], [0.0, -8.35, 23.06], [2.89, -6.69, 24.37], [1.44, -9.19, 24.39], [1.48, -5.88, 25.71], [-0.01, -8.4, 25.67], [3.23, -6.91, 26.97], [-1.4, -7.5, 6.68], [1.48, -4.16, 7.52], [-0.02, -6.7, 7.59], [-0.01, -3.35, 8.84], [-1.44, -5.85, 8.9], [1.44, -4.19, 10.18], [0.02, -6.68, 10.21], [2.9, -5.02, 11.45], [0.01, -5.01, 11.45], [0.0, -3.34, 12.72], [-1.45, -5.85, 12.72], [1.45, -4.18, 14.04], [0.0, -6.69, 14.04], [0.0, -3.34, 15.36], [-1.45, -5.85, 15.36], [-1.45, -7.52, 16.63], [0.0, -5.02, 16.63], [1.45, -4.18, 17.9], [0.0, -6.69, 17.9], [0.0, -3.34, 19.22], [-1.45, -5.85, 19.22], [1.45, -4.18, 20.55], [0.0, -6.69, 20.55], [-1.45, -7.51, 21.83], [0.01, -5.01, 21.85], [0.01, -3.34, 23.13], [-1.44, -5.84, 23.12], [1.47, -4.17, 24.45], [0.01, -6.7, 24.43], [-0.0, -3.38, 25.7], [-1.4, -5.86, 25.72], [0.09, -5.17, 26.79], [-2.85, -4.99, 6.68], [0.03, -1.66, 7.52], [-1.47, -4.19, 7.59], [-1.46, -0.84, 8.84], [-2.88, -3.34, 8.9], [-0.01, -1.68, 10.18], [-1.43, -4.17, 10.21], [1.45, -2.51, 11.45], [-1.44, -2.5, 11.45], [-1.45, -0.84, 12.72], [-2.9, -3.34, 12.72], [0.0, -1.67, 14.04], [-1.45, -4.18, 14.04], [-1.45, -0.84, 15.36], [-2.9, -3.34, 15.36], [1.45, -2.51, 16.63], [-1.45, -2.51, 16.63], [0.0, -1.67, 17.9], [-1.45, -4.18, 17.9], [-1.45, -0.84, 19.22], [-2.9, -3.34, 19.22], [0.0, -1.67, 20.55], [-1.45, -4.18, 20.55], [1.45, -2.51, 21.85], [-1.43, -2.51, 21.84], [-1.43, -0.85, 23.09], [-2.89, -3.36, 23.11], [0.01, -1.67, 24.46], [-1.44, -4.17, 24.45], [5.78, -13.36, 25.66], [-2.88, -3.28, 25.71], [-2.4, -1.67, 27.03], [-4.3, -2.49, 6.68], [5.82, -11.69, 7.52], [-2.92, -1.68, 7.59], [4.33, -10.88, 8.84], [2.91, -13.37, 8.9], [5.78, -11.71, 10.18], [-2.88, -1.66, 10.21], [0.0, -0.01, 11.45], [4.36, -12.54, 11.45], [4.34, -10.87, 12.72], [2.9, -13.38, 12.72], [5.79, -11.7, 14.04], [4.34, -14.21, 14.04], [4.34, -10.87, 15.36], [2.9, -13.38, 15.36], [0.0, 0.0, 16.63], [4.34, -12.54, 16.63], [5.79, -11.7, 17.9], [4.34, -14.21, 17.9], [4.34, -10.87, 19.22], [2.9, -13.38, 19.22], [5.79, -11.7, 20.55], [4.34, -14.21, 20.55], [-0.0, -0.02, 21.83], [4.34, -12.54, 21.82], [4.34, -10.87, 23.09], [2.89, -13.37, 23.08], [5.79, -11.71, 24.39], [4.34, -14.21, 24.39], [4.33, -10.84, 25.71], [2.88, -13.39, 25.69], [5.75, -11.09, 27.02], [0.8, -2.77, 39.04], [-2.21, -1.5, 39.04], [-2.88, -3.39, 39.41], [-0.71, -2.14, 37.82], [0.08, -0.19, 37.8], [-1.49, -4.09, 37.8], [-1.99, -1.54, 36.22], [0.58, -2.74, 36.23], [3.16, -13.84, 36.22], [5.33, -12.59, 34.76], [-1.58, -3.99, 34.73], [-4.17, -2.8, 34.73], [0.62, -2.8, 33.22], [-2.02, -1.48, 33.22], [-2.88, -3.4, 33.17], [-0.71, -2.14, 31.69], [-4.23, -2.71, 31.73], [-1.52, -4.09, 31.73], [-2.0, -1.6, 30.11], [0.59, -2.7, 30.13], [3.15, -13.86, 30.15], [5.3, -12.6, 28.55], [-1.5, -3.88, 28.91], [0.05, -0.38, 28.9], [3.22, -6.95, 39.04], [0.2, -5.68, 39.04], [-0.47, -7.57, 39.41], [1.71, -6.32, 37.82], [2.5, -4.37, 37.8], [0.92, -8.27, 37.8], [0.42, -5.72, 36.22], [3.0, -6.92, 36.23], [-1.67, -5.48, 36.22], [0.5, -4.23, 34.76], [0.83, -8.17, 34.73], [-1.76, -6.98, 34.73], [3.03, -6.98, 33.21], [0.39, -5.66, 33.22], [-0.46, -7.58, 33.17], [1.71, -6.32, 31.68], [-1.81, -6.89, 31.72], [0.88, -8.25, 31.72], [0.41, -5.77, 30.1], [3.0, -6.86, 30.08], [-1.67, -5.49, 30.13], [0.49, -4.2, 28.58], [0.94, -8.09, 28.85], [2.47, -4.55, 28.86], [5.63, -11.13, 39.04], [2.61, -9.86, 39.04], [1.95, -11.75, 39.41], [4.12, -10.5, 37.82], [4.91, -8.55, 37.8], [3.33, -12.45, 37.8], [2.83, -9.9, 36.22], [5.41, -11.1, 36.23], [0.74, -9.66, 36.22], [2.91, -8.41, 34.76], [3.24, -12.35, 34.73], [0.65, -11.16, 34.73], [5.44, -11.16, 33.22], [2.8, -9.84, 33.21], [1.95, -11.75, 33.17], [4.12, -10.49, 31.68], [0.6, -11.06, 31.72], [3.3, -12.44, 31.73], [2.83, -9.93, 30.1], [5.41, -11.05, 30.1], [0.74, -9.65, 30.13], [2.94, -8.42, 28.53], [3.33, -12.28, 28.89], [4.93, -8.72, 28.86]], "largest_force_eV_per_A": 0.036}, "notes_on_the_results": {"warnings": ["Alone, the slab of LiNbO₂ has states deep in its gap, as a face that isn't fully reconstructed does. Its bare levels, the dipole and the work may therefore be far from a real surface's, and so may the line-up where the crystals hardly bond.", "The Fermi level has reached r²SCAN's own valence band, whose carriers hold it back, so the barriers are less sure. The edges are read just behind the relaxed atoms.", "The joined cell has rearranged, moving an atom of Li in LiNbO₂ by 2.0 Å, and another search could end elsewhere."]}, "run_times": ["structure search with the learned potential PET-MAD and D3 (232 atoms): 376 s on 16 vCPUs (AMD EPYC).", "r²SCAN+rVV10 potentials and edges of a bulk crystal in our DFT code (8 atoms): 8 s on 16 vCPUs (AMD EPYC).", "HSE06 band edges of a bulk crystal in our DFT code (8 atoms): 5 s on 16 vCPUs (AMD EPYC).", "r²SCAN+rVV10 relaxation of a slab in our DFT code, 4 runs (72 to 232 atoms): 82 to 812 s each on 16 vCPUs (AMD EPYC, Intel Xeon).", "r²SCAN+rVV10 single point of a slab in our DFT code, 4 runs (72 to 232 atoms): 40 to 436 s each on 16 vCPUs (AMD EPYC).", "r²SCAN+rVV10 relaxation of a slab in our DFT code (160 atoms): 409 s on 16 vCPUs (AMD EPYC).", "r²SCAN+rVV10 single point of a slab in our DFT code (160 atoms): 347 s on 16 vCPUs (AMD EPYC)."]}